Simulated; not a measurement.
{"series": "Local modes of an atom on a site of La in hexagonal La₂O₃", "what_changes": "the atom, with its charge", "about": "These values are gathered from the members' own records, and the series may have further members that aren't given here. A pair of members is compared in the methods that have both. The methods disagree on it if two put it in opposite orders, each by more than any stated margin, and it's otherwise too close to tell if one is within that margin. Signs are counted likewise. A percentage is null where the mean size is within the margin. Agreement between methods doesn't show that they're right.", "quantities": [{"quantity": "the harmonic wavenumber of the highest local vibrational mode of the defect's light atoms and their neighbours, in cm⁻¹", "methods_and_checks": ["Plane-wave PAW DFT in VASP, by finite displacements, in cells of 64 to 224 sites. Each method relaxes the defect itself, on one fixed lattice. A mode counts as local only outside the host's phonon bands, so a defect with none may still vibrate faster than one whose mode lies in a gap between them. Another method's value is for the mode that is highest in r²SCAN, though it may not be that method's own highest. It's r²SCAN's value times their ratio, which may be from a smaller cell or fewer k-points. A small v is a vacancy. For modes of heavier atoms, r²SCAN passed a check against 45 measured lines in semiconductors, with none in an oxide. It found no mode for one. Its harmonic values of the rest were 2.0% off on average and 9% at worst, and its changes between defects in one host were 8% off, with the right sign in 269 of the 270 that were over 3%. HSE06 was about 2% off, and PBEsol and RPBE 3 to 4% too low."], "members": [{"member": "C_La(+1)", "note": "In r²SCAN it lies 144% above the host's phonon bands. The light atom with the largest share is C (75%), which is nearest to O at 1.30 Å and O at 1.30 Å. Its form may be metastable in r²SCAN.", "r²SCAN": 1349.0, "HSE06": 1407.0, "PBEsol": 1347.0, "RPBE": 1313.0}, {"member": "Al_La(+1)", "note": "In r²SCAN it lies 21% above the host's phonon bands. The light atom with the largest share is Al (40%), which is nearest to O at 1.80 Å and O at 1.80 Å.", "r²SCAN": 670.0, "HSE06": 672.0}, {"member": "Al_La(-1)", "note": "In r²SCAN it lies 25% above the host's phonon bands. The light atom with the largest share is Al (43%), which is nearest to O at 1.79 Å and O at 1.79 Å.", "r²SCAN": 687.0, "HSE06": 686.0, "PBEsol": 658.0, "RPBE": 665.0}, {"member": "Al_La(0)", "note": "In r²SCAN it lies 22% above the host's phonon bands. The light atom with the largest share is Al (43%), which is nearest to O at 1.79 Å and O at 1.80 Å.", "r²SCAN": 673.0, "HSE06": 673.0, "PBEsol": 649.0, "RPBE": 653.0}, {"member": "Si_La(+1)", "note": "In r²SCAN it lies 56% above the host's phonon bands. The light atom with the largest share is Si (47%), which is nearest to O at 1.65 Å and O at 1.65 Å.", "r²SCAN": 863.0, "HSE06": 876.0, "PBEsol": 838.0, "RPBE": 838.0}, {"member": "Si_La(-1)", "note": "In r²SCAN it lies 22% above the host's phonon bands. The light atom with the largest share is Si (29%), which is nearest to O at 1.73 Å and O at 1.73 Å. Its form may be metastable in r²SCAN.", "r²SCAN": 672.0, "HSE06": 685.0, "PBEsol": 632.0, "RPBE": 642.0}], "agreement": {"margin": 10.0, "all methods": {"on_each_member's_sign": {"agree": 6, "disagree": 0}, "on_each_pair's_order": {"agree": 10, "disagree": 1, "too_close_to_tell": 4}}, "HSE06 against r²SCAN": {"on_each_member's_sign": {"agree": 6, "disagree": 0}, "on_each_pair's_order": {"agree": 11, "disagree": 0, "too_close_to_tell": 4}, "mean_difference": 14.2, "mean_absolute_difference_as_percent_of_the_mean_size": 1.8, "mean_absolute_difference_in_changes_between_members_as_percent_of_their_mean_size": 8.7}, "PBEsol against r²SCAN": {"on_each_member's_sign": {"agree": 5, "disagree": 0}, "on_each_pair's_order": {"agree": 8, "disagree": 0, "too_close_to_tell": 2}, "mean_difference": -24.0, "mean_absolute_difference_as_percent_of_the_mean_size": 2.8, "mean_absolute_difference_in_changes_between_members_as_percent_of_their_mean_size": 5.2}, "RPBE against r²SCAN": {"on_each_member's_sign": {"agree": 5, "disagree": 0}, "on_each_pair's_order": {"agree": 9, "disagree": 0, "too_close_to_tell": 1}, "mean_difference": -26.6, "mean_absolute_difference_as_percent_of_the_mean_size": 3.1, "mean_absolute_difference_in_changes_between_members_as_percent_of_their_mean_size": 2.6}}}]}